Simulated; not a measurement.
{"formula": "AgCoSe4", "space_group": "P2/m", "property": "magnetic ground state among collinear orders", "method": {"name": "r²SCAN", "program": "dft", "known_error": "On metals of V to Ni other than oxides and halides in our tests, it told rightly whether a magnet has a net moment or is an antiferromagnet in 82 of 96, made strong magnets' net moments 14% too large on average, and gave moments to 13 of 22 that have no magnetic order. Its competing phases and elements may have used any of our builds. Put on one zero, their energies agreed within 0.13 meV per atom in nine of ten, but about one magnetic run in fifty ended in another state."}, "notes": ["r²SCAN puts Cu's and Ag's filled d levels too high, so such a compound's gap is typically 0.6 to 1.1 eV too narrow, and can close."], "structure": {"cell": {"a": 4.816, "b": 3.645, "c": 7.087, "beta": 93.54}, "sites": [["Co", "1a", 0, 0, 0], ["Ag", "1f", 0, 0.5, 0.5], ["Se", "2m", 0.2187, 0, 0.3086], ["Se", "2n", 0.2844, 0.5, 0.8996]], "relaxed_in": "r²SCAN", "starting_structure": "a guess, made by putting other elements into a known structure and scaling its cell"}, "values": {"magnetic_order": "none", "kind_of_order_is_decided_in_this_method": true, "net_moment_μB_per_formula_unit": 0.0}, "ground_state": {"method": "r²SCAN", "program": "dft", "energy_above_hull_meV_per_atom": 49}, "notes_on_the_results": {"notes": ["No lower state came from starting with parallel or opposed spins."]}}